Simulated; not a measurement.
{"series": "Adsorption of the fluoromethanes on hydroxylated monoclinic HfO₂(-111), with 2.3 terminal OH, 2.3 bridging OH and 2.3 H₂O per nm²", "what_changes": "the number of F", "about": "These values are gathered from the members' own records, and the series may have further members that aren't given here. A pair of members is compared in the methods that have both. The methods disagree on it if two put it in opposite orders, each by more than any stated margin, and it's otherwise too close to tell if one is within that margin. Signs are counted likewise. A percentage is null where the mean size is within the margin. Agreement between methods doesn't show that they're right.", "quantities": [{"quantity": "adsorption energy, in eV", "methods_and_checks": ["Plane-wave PAW DFT, with one adsorbate in a periodic slab's cell. A learned potential proposed the poses, r²SCAN+rVV10 relaxed the best, and the other functionals took its lowest structure, which they relaxed again on metals and left as it was elsewhere, so another form may be lower in them. Each value is for the lowest structure found in which the adsorbate stays whole, counted from the clean slab and the free adsorbate, and is negative for binding. A member that reacted in every start, or in effect in its lowest structure, is missing. Reactions weren't searched for and no barrier was calculated, so a member with no remark on a lower product may be only metastable too. Members can also differ in their cell, as each one's coverage shows, and unlike surfaces in their slab's thickness and in how fully they're ended."], "members": [{"member": "CH4", "note": "0.8 per nm²; no bond to the surface; its class is unchecked against measurements", "r²SCAN+rVV10": -0.24, "rev-vdW-DF2": -0.17, "RPBE-D3": -0.21, "HSE06-D3": -0.25, "ωB97M-V": -0.25}, {"member": "CHF3", "note": "0.8 per nm²; F bonded to the surface's Hf at 2.56 Å; its class is unchecked against measurements", "r²SCAN+rVV10": -0.6, "rev-vdW-DF2": -0.43, "RPBE-D3": -0.33, "HSE06-D3": -0.47, "ωB97M-V": -0.58}, {"member": "CF4", "note": "0.8 per nm²; F partly bonded to the surface's Hf at 2.82 Å; its class is unchecked against measurements", "r²SCAN+rVV10": -0.34, "rev-vdW-DF2": -0.19, "RPBE-D3": -0.12, "HSE06-D3": -0.22, "ωB97M-V": -0.32}], "agreement": {"margin": 0.05, "all methods": {"on_each_member's_sign": {"agree": 3, "disagree": 0}, "on_each_pair's_order": {"agree": 2, "disagree": 1}}, "rev-vdW-DF2 against r²SCAN+rVV10": {"on_each_member's_sign": {"agree": 3, "disagree": 0}, "on_each_pair's_order": {"agree": 2, "disagree": 0, "too_close_to_tell": 1}, "mean_difference": 0.13, "mean_absolute_difference_as_percent_of_the_mean_size": 33.1, "mean_absolute_difference_in_changes_between_members_as_percent_of_their_mean_size": 27.8}, "RPBE-D3 against r²SCAN+rVV10": {"on_each_member's_sign": {"agree": 3, "disagree": 0}, "on_each_pair's_order": {"agree": 2, "disagree": 1}, "mean_difference": 0.173, "mean_absolute_difference_as_percent_of_the_mean_size": 44.1, "mean_absolute_difference_in_changes_between_members_as_percent_of_their_mean_size": 66.7}, "HSE06-D3 against r²SCAN+rVV10": {"on_each_member's_sign": {"agree": 3, "disagree": 0}, "on_each_pair's_order": {"agree": 2, "disagree": 0, "too_close_to_tell": 1}, "mean_difference": 0.08, "mean_absolute_difference_as_percent_of_the_mean_size": 22.0, "mean_absolute_difference_in_changes_between_members_as_percent_of_their_mean_size": 38.9}, "ωB97M-V against r²SCAN+rVV10": {"on_each_member's_sign": {"agree": 3, "disagree": 0}, "on_each_pair's_order": {"agree": 3, "disagree": 0}, "mean_difference": 0.01, "mean_absolute_difference_as_percent_of_the_mean_size": 4.2, "mean_absolute_difference_in_changes_between_members_as_percent_of_their_mean_size": 8.3}}}]}